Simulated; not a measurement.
{"formula": "BeSnN2", "space_group": "Pna2_1", "property": "lattice thermal conductivity", "of": {"temperature_K": 600}, "method": {"name": "the phonons' Boltzmann equation with three-phonon, four-phonon and isotope scattering, and wave-like tunnelling between branches, on forces from r²SCAN", "program": "The DFT code, phono3py 4.13 and FourPhonon 1.3, with our own scripts for the force constants", "known_error": "In our test of r²SCAN near 300 K on 44 crystals that are bonded in three dimensions, it lay typically 13% above single crystals' measured values and 50% above polycrystals', and one in ten was off by a factor of 2."}, "notes": ["The crystal is taken as perfectly ordered, and any mixing of its elements on one kind of site, as in a solid solution, would usually lower the conductivity, and greatly if their masses differ widely.", "The conductivity is a mean over directions, for the perfect lattice as it is at 0 K, whether or not that survives to this temperature.", "The force constants were fitted to the forces in 86 randomly displaced supercells, with Born charges found by perturbation theory with r²SCAN.", "The strongest bonds set the cubic forces' share, which says little of a loosely held atom.", "The carriers' medians are weighted by the heat that each mode carries, and that of the free path needn't be the product of the other two. These medians follow whichever modes still carry the heat, so more scattering can raise them.", "Branches are counted from the lowest at each wavevector.", "The phonons' mesh has 441 wavevectors, and a listed mode's share of the heat is that of all its equivalent wavevectors together. The modes nearest Γ also stand for the longer waves that the mesh misses, so their shares, and those of the lowest frequencies, depend on the mesh.", "Tunnelling between branches is in the conductivity, and is left out of the shares of the heat and of the medians.", "The grains' walls are taken to scatter every phonon. The values by axis within one grain have the bulk crystal's tunnelling.", "Wavevectors q are in the reciprocal axes of the conventional cell.", "The values leave out spin–orbit coupling.", "The remaining notes are on the crystal's structure and ground state.", "The gap in r²SCAN is typically 20 to 30% too narrow, by our tests."], "values": {"conductivity_W_per_m_K": 8.0, "conductivity_by_axis_W_per_m_K": {"a": 6.9, "b": 8.4, "c": 8.5}, "isotopically_pure_conductivity_W_per_m_K": 8.3, "conductivity_in_100_nm_grains_W_per_m_K": 5.2, "conductivity_by_axis_within_one_100_nm_grain_W_per_m_K": {"a": 4.7, "b": 5.4, "c": 5.5}, "frequency_below_which_heat_is_carried_in_100_nm_grains_cm-1": {"50%": 98, "90%": 385}, "percent_of_heat_by_the_lowest_three_branches_in_100_nm_grains": 58, "lattice_thermal_diffusivity_mm2_per_s": 2.4, "isochoric_heat_capacity_MJ_per_m3_K": 3.35, "heat_carriers": {"median_free_path_nm": 37, "median_speed_km_per_s": 3.4, "median_lifetime_ps": 10, "percent_of_heat_capacity_that_carries_half_the_heat": 0.61}, "frequency_below_which_heat_is_carried_cm-1": {"50%": 76, "90%": 190}, "percent_of_heat_by_frequency_cm-1": {"0 to 50": 25, "50 to 100": 41, "100 to 150": 16, "150 to 200": 9, "200 to 250": 2, "250 to 300": 0, "300 to 350": 0, "350 to 400": 1, "400 to 450": 1, "over 450": 5}, "percent_of_heat_by_branch": {"1": 26, "2": 24, "3": 20, "4": 4, "5": 5, "6": 2, "7 to 48": 19}, "modes_that_carry_the_most_heat": [{"branch": 2, "at": "q = (0, 0, 1/9)", "equivalent_wavevectors": 2, "frequency_cm-1": 29, "speed_km_per_s": 3.9, "lifetime_ps": 94, "percent_of_heat": 3.4}, {"branch": 3, "at": "q = (0, 1/7, 0)", "equivalent_wavevectors": 2, "frequency_cm-1": 54, "speed_km_per_s": 6.8, "lifetime_ps": 28, "percent_of_heat": 3.2}, {"branch": 3, "at": "q = (0, 1/7, 1/9)", "equivalent_wavevectors": 4, "frequency_cm-1": 73, "speed_km_per_s": 6.4, "lifetime_ps": 18, "percent_of_heat": 3.1}, {"branch": 1, "at": "q = (0, 0, 1/9)", "equivalent_wavevectors": 2, "frequency_cm-1": 27, "speed_km_per_s": 3.7, "lifetime_ps": 90, "percent_of_heat": 2.9}, {"branch": 1, "at": "q = (0, 1/7, 0)", "equivalent_wavevectors": 2, "frequency_cm-1": 31, "speed_km_per_s": 4.0, "lifetime_ps": 66, "percent_of_heat": 2.7}, {"branch": 3, "at": "q = (1/7, 1/7, 1/9)", "equivalent_wavevectors": 8, "frequency_cm-1": 92, "speed_km_per_s": 5.7, "lifetime_ps": 9.9, "percent_of_heat": 2.6}, {"branch": 2, "at": "q = (0, 1/7, 0)", "equivalent_wavevectors": 2, "frequency_cm-1": 32, "speed_km_per_s": 4.1, "lifetime_ps": 60, "percent_of_heat": 2.5}, {"branch": 3, "at": "q = (1/7, 0, 1/9)", "equivalent_wavevectors": 4, "frequency_cm-1": 77, "speed_km_per_s": 6.3, "lifetime_ps": 12, "percent_of_heat": 2.1}], "heat_capacity_weighted_anharmonic_linewidth_percent_of_frequency": 1.5, "cubic_forces_at_classical_thermal_displacements_percent_of_harmonic": 19, "four_phonon_percent_of_heat_carrying_phonons_scattering": 4, "tunnelling_percent_of_conductivity": 5}, "structure": {"cell": {"a": 5.502, "b": 6.236, "c": 5.101}, "sites": [["Be", "4a", 0.0747, 0.1244, 0], ["Sn", "4a", 0.1036, 0.6223, 0.0032], ["N", "4a", 0.0527, 0.1014, 0.6532], ["N", "4a", 0.1032, 0.6472, 0.5959]], "relaxed_in": "r²SCAN", "starting_structure": "a guess, made by putting other elements into another crystal's structure, and relaxing or resizing it with learned potentials"}, "ground_state": {"method": "r²SCAN", "program": "dft", "energy_above_hull_meV_per_atom": 57, "magnetic_order": "none"}, "notes_on_the_results": {"notes": ["The conductivity would be 4% higher without four-phonon scattering, and 1% lower in the relaxation-time approximation.", "Our own correction for the longest sound waves, which phono3py's mesh samples poorly, gives 16% of the conductivity.", "Tunnelling isn't calculated again for the mean values without four-phonon scattering, with one isotope of each element and in grains, but is held at 0.38 W/(m K).", "By the fitted force constants, the lowest optical mode at Γ is 118 cm⁻¹, moving the atoms mostly along a, with 92% of its kinetic energy on Sn; and the lowest mode of the waves that double the cell, at q = (1/2, 0, 0), is 88 cm⁻¹, moving the atoms mostly along b, with 86% of its kinetic energy on Sn and 11% on N.", "A separate calculation of its harmonic spectrum, by frozen waves, found no imaginary mode at its own wavevectors."]}, "run_times": {"this_property": ["Drawing of randomly displaced supercells: 2 s on 4 vCPUs (Intel Xeon).", "r²SCAN single point, 90 runs: from 7 s (48 atoms, 12 k-points) to 26 s (80 atoms, 18 k-points) on 16 vCPUs (AMD EPYC), summing to 21 min.", "r²SCAN DFPT permittivity and Born charges with their ground state (16 atoms, 96 k-points, further k-points of its own for the field's response): 27 s on 16 vCPUs (AMD EPYC).", "phono3py and FourPhonon, phonon Boltzmann transport with three-phonon scattering and randomly sampled four-phonon processes, after a fit of force constants to given forces (16 atoms, 441 three-phonon q-points): 3.4 min on 16 vCPUs (AMD EPYC).", "Together these used 6.5 vCPU-hours."]}}